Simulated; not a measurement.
{"property": "ideal strength in uniaxial strain", "host": "LiTaO3", "host_structure": "LiNbO3-type", "load": "uniaxial strain normal to (0 0 0 1)", "series": ["Ideal strengths of LiNbO3-type LiTaO3", "The ideal strength of LiNbO3-type crystals in uniaxial strain normal to (0 0 0 1)"], "definition": "The crystal is stretched along z, the normal to (0 0 0 1), with that plane's lattice held, as in a film on a rigid substrate. Its atoms relax, and its planes may slide. The x axis is along [2 -1 -1 0]. The ideal strength is the first peak of the true stress against the engineering strain, along a path that keeps the cell's periodicity and the symmetry that the load leaves. It is an upper bound for a crystal with no defects, and real ones usually fail far below it.", "method": "r²SCAN, PBEsol and RPBE each relaxed the crystal and followed its own path, in VASP 6.6.1 (a patched build), in a cell of 10 atoms with 200 k-points and Gaussian smearing of 0.07 eV. All values are from plane waves to 600 eV and the PAW datasets Li_sv_GW, Ta_sv_GW and O_GW_new. Stresses were corrected for the basis's Pulay stress. An optimiser of ours relaxed whatever the load's symmetry leaves free, until what was left should change the stress by about 1% or 0.02 GPa, though a point, even the peak, can be some 6% high where the crystal is about to give way. The highest point was then nudged, within that symmetry, and relaxed again more tightly. A fall of under 2% or 0.03 GPa isn't counted as a peak. The peak is the highest calculated point, so its strain can be off by half a step, and its stress can be about 2% low. HSE06 is a single point at r²SCAN's peak, on 27 k-points. Its stress is the slope of its energy along that path, with r²SCAN's change to the finer mesh added, so it only estimates its own peak. The runs had no spin. r²SCAN's path was tested near its highest stress, and further back if it was unstable there. The test took the phonons by finite displacements (Phonopy), at the 2 wavevectors of a supercell of 20 atoms with 32 k-points, and long waves in every direction from the elastic constants under that stress. It misses instabilities at other wavevectors, and any that has healed by that strain. Wavevectors are in the conventional cell's reciprocal vectors. Gaps are those on the k-mesh. There is no spin–orbit coupling, zero-point motion or temperature.", "known_errors": "Values of this sort haven't been checked against measurements. In a sample of cases, a finer k-mesh with less smearing moved most peaks by under 1%, but several metals' by up to 7%. Where a curve pauses, the mesh can also decide whether that pause counts as the first peak, and so change the value severalfold. Single points in a second code, our DFT code, on the same structures gave most peak stresses within 2%, and all over 1 GPa within 6%. Where PBEsol's peak was estimated in the same way as HSE06's, as a test, it missed that functional's own by 1% at the median, but by over 10% in a few cases.", "peak_stress_GPa": {"r2SCAN": 30.9, "PBEsol": 30.6, "RPBE": 22.9, "HSE06": 29.6}, "agreement": "The methods span 8 GPa, or 28% of their mean size.", "strain_at_the_peak_percent": {"r2SCAN": 18.0, "PBEsol": 21.0, "RPBE": 21.0}, "how_the_path_ends": {"r2SCAN, PBEsol and RPBE": "The stress passes through a smooth peak."}, "earlier_instability": "In r²SCAN the path becomes unstable at about 11.1% strain and 24.4 GPa, which is 79% of its highest stress, by a long elastic wave that runs along about (1, 0, 0) in x, y and z and moves the atoms along (0, 0.2, -1). Beyond that the crystal would leave this path. It may fail there, or turn into a less symmetric form that carries more, which wasn't followed.", "peak_stress_over_modulus_under_this_load_r2SCAN": 0.106, "unstrained_crystal": {"space_group": "R3c (161)", "conventional_cell_to_which_the_indices_refer": {"r2SCAN": {"a_ang": 5.136, "c_ang": 13.798, "gamma": 120.0}, "PBEsol": {"a_ang": 5.143, "c_ang": 13.776, "gamma": 120.0}, "RPBE": {"a_ang": 5.247, "c_ang": 14.043, "gamma": 120.0}}, "modulus_under_this_load_from_the_elastic_constants_r2SCAN_GPa": 291, "the_same_from_a_parabola_through_the_path's_first_three_points_r2SCAN_GPa": 288, "structure_r2SCAN": {"cell_ang": [[2.568, 1.483, 4.599], [-2.568, 1.483, 4.599], [0.0, -2.965, 4.599]], "atoms_ang": ["Li 0.000 0.000 3.855", "Li 0.000 0.000 10.754", "Ta 0.000 0.000 -0.057", "Ta 0.000 0.000 6.842", "O -0.642 -1.436 5.500", "O 1.565 0.162 5.500", "O -0.922 1.274 5.500", "O -1.646 -0.208 7.799", "O 0.642 1.529 7.799", "O 1.003 -1.321 7.799"]}}, "path_r2SCAN": {"columns": ["strain_percent", "stress_GPa", "energy_meV_per_atom", "volume_change_percent", "the_Ta–O_bond_that_stretches_most_ang", "gap_eV"], "rows": ["0.0 | -0.01 | 0.0 | 0.0 | 2.068 | 4.34", "1.2 | 3.38 | 1.2 | 1.2 | 2.079 | 4.29", "3.0 | 8.2 | 7.9 | 3.0 | 2.098 | 4.22", "6.0 | 15.2 | 30.9 | 6.0 | 2.139 | 4.18", "9.0 | 21.1 | 66.6 | 9.0 | 2.187 | 4.2", "12.0 | 25.7 | 112.6 | 12.0 | 2.24 | 4.27", "15.0 | 28.9 | 166.3 | 15.0 | 2.299 | 4.4", "16.8 | 30.3 | 201.0 | 16.8 | 2.34 | 4.48", "17.5 | 30.7 | 215.1 | 17.5 | 2.358 | 4.51", "18.0 | 30.9 | 225.2 | 18.0 | 2.37 | 4.53", "18.4 | 29.7 | 232.1 | 18.4 | 2.388 | 4.54", "18.8 | 29.8 | 239.6 | 18.8 | 2.396 | 4.54", "19.1 | 29.7 | 247.0 | 19.1 | 2.403 | 4.55", "19.5 | 29.9 | 254.2 | 19.5 | 2.412 | 4.55", "21.0 | 29.0 | 283.1 | 21.0 | 2.45 | 4.59"]}, "tests_of_stability_r2SCAN": {"columns": ["strain_percent", "lowest_phonon", "stiffness_of_the_softest_long_wave_GPa"], "rows": ["6.0 | 3.32 THz at q = (0, 0, 1.5) | 52.1", "9.0 | 2.94 THz at q = (0, 0, 1.5) | 21.8", "12.0 | 2.47 THz at q = (0, 0, 1.5) | -9.0", "16.8 | 0.52 THz at Γ | -43.7"]}, "path_PBEsol_strain_percent_and_stress_GPa": "0.0 0.01; 1.2 3.22; 3.0 7.78; 6.0 14.5; 9.0 20.2; 12.0 24.6; 15.0 27.5; 18.0 30.0; 19.5 30.5; 21.0 30.6; 24.0 30.6; 27.0 30.1; 30.0 29.3", "path_RPBE_strain_percent_and_stress_GPa": "0.0 -0.03; 1.2 2.74; 3.0 6.52; 6.0 11.9; 9.0 16.2; 12.0 19.2; 15.0 21.5; 18.0 22.4; 21.0 22.9; 24.0 22.8; 27.0 22.3", "at_the_highest_stress_r2SCAN": {"space_group": "R3c (161)", "stresses_xx_yy_zz_yz_xz_xy_GPa_tension_positive": [5.68, 5.68, 30.9, 0.0, 0.0, 0.0], "bonds_in_the_cell_with_their_lengths_unstrained_and_here_ang": ["6 Ta–O: 2.07 to 2.37", "6 Li–O: 2.03 to 2.20", "6 Li–O: 2.28 to 2.37", "6 Ta–O: 1.92 to 1.87"], "structure": {"cell_ang": [[2.568, 1.483, 5.427], [-2.568, 1.483, 5.427], [0.0, -2.965, 5.427]], "atoms_ang": ["Li 0.000 0.000 4.652", "Li 0.000 0.000 12.793", "Ta 0.000 0.000 0.046", "Ta 0.000 0.000 8.186", "O -0.587 -1.465 6.417", "O 1.562 0.224 6.417", "O -0.975 1.240 6.417", "O -1.593 -0.242 9.131", "O 0.587 1.500 9.131", "O 1.006 -1.258 9.131"]}}, "gaps_there_on_HSE06's_mesh_eV": {"HSE06": 5.54, "r2SCAN": 4.51}, "run_times": ["r²SCAN relaxation of the crystal, in VASP (10 atoms): 512 s on 32 vCPUs (AMD EPYC).", "r²SCAN relaxations along the path, in VASP, 3 runs (10 atoms): 1,077 to 1,245 s each on 32 vCPUs (AMD EPYC).", "HSE06 single point at the peak, in VASP (10 atoms): 914 s on 32 vCPUs (AMD EPYC).", "r²SCAN single point at the peak, in VASP (10 atoms): 44 s on 32 vCPUs (AMD EPYC).", "r²SCAN phonons and stiffness of the unstrained crystal, in VASP (20 atoms): 1,441 s on 32 vCPUs (AMD EPYC).", "r²SCAN phonons and stiffness of the strained crystal, in VASP, 4 runs (20 atoms): 1,572 to 1,748 s each on 32 vCPUs (AMD EPYC).", "PBEsol relaxation of the crystal, in VASP (10 atoms): 180 s on 32 vCPUs (AMD EPYC).", "PBEsol relaxations along the path, in VASP (10 atoms): 815 s on 32 vCPUs (AMD EPYC).", "RPBE relaxation of the crystal, in VASP (10 atoms): 203 s on 32 vCPUs (AMD EPYC).", "RPBE relaxations along the path, in VASP (10 atoms): 749 s on 32 vCPUs (AMD EPYC)."]}